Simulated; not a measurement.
{"material": "P6₃mc InN(11-20) on I-42d AgGaSe₂(101)", "family": "junctions of semiconductors and insulators", "design": {"substrate": "AgGaSe2", "film": "InN", "fit": 1}, "method": "One abrupt interface between two stoichiometric slabs in vacuum, at 0 K, with the film strained to the substrate. Indices are on the axes of each space group's standard setting. Each crystal was relaxed beforehand in r²SCAN+rVV10 in VASP. The learned potential PET-MAD ranked its faces and endings, and with D3 chose the arrangement, and but for magnetic metals and some other magnets set the film's thinning and inner displacements and each slab's far face, which DFT holds as they are. r²SCAN+rVV10 in our DFT code (PAW, 480 eV, dipole correction) relaxed up to 6 Å on each side of the interface, and the same atoms of each slab alone, for up to three pairs of endings. The values are those of the pair with the highest work of separation less the cost of its two cuts, which is the potential's less what the bare slabs gain in DFT. Band edges are those of the unstrained bulk crystals in HSE06, plus any spin–orbit shift from r²SCAN in VASP, lined up by the atoms' potentials in each slab's middle, and followed to the interface along any field there.", "check_against_measurements": {"summary": "The valence offsets were compared with published measurements on 103 pairs, whatever face was measured, and the conduction offsets on 40, many of them derived from measured gaps. They were 0.91 and 0.93 eV off (root mean square). Half of the valence offsets were within 0.38 eV, but 19 missed by over 1 eV, and the worst by 3.9 eV. Sorted afterwards, those with a face that is said to be made neutral by a partly filled plane, or with a warning of a field, did no better than predicting no change, and those with a gap of over 6 eV were about 1.2 eV off. The work and the dipole are unchecked. About a fifth of the library was added after this comparison: most of its magnets, ordered alloys and semimetals, every crystal of over 24 atoms, and those with Pr, Nd or a noble gas.", "properties": {"valence offset": {"bar": "missed, with a mean error in a change of 0.92 eV, against a bar of 0.35 and 1.76 for predicting no change", "least_change_taken_as_resolved": "0.95 eV"}, "conduction offset": {"bar": "missed, with a mean error in a change of 0.70 eV, against a bar of 0.35 and 1.42 for predicting no change", "least_change_taken_as_resolved": "0.95 eV"}}}, "known_limit": "Our DFT code often warns that a k-mesh, which is shifted off Γ, lacks the crystal's symmetry. For 107 bulk crystals with that warning, the HSE06 gaps were within 0.1 eV of VASP's. Its effect on the slabs is untested.", "warnings": ["Nothing tests how far the two crystals would react in time, or whether this interface could be grown. Other faces, endings or oxygen contents can give very different values."], "caution": "Some of these results are doubtful; see the notes after them.", "substrate": {"formula": "AgGaSe2", "space_group": "I-42d", "lattice_lengths_A": [5.982, 5.982, 10.955], "face": "(101)", "cells_in_the_ending": 1, "outer_planes_before_relaxing": "Se, Ga at 0.5 Å, Se at 1.2 Å, Ga at 1.8 Å", "on_the_relaxed_bare_face": "each element's outermost atom lies at a depth of 0.0 Å for Se, 1.1 Å for Ga and 3.0 Å for Ag", "hse06_gap_eV": 1.39, "r2scan_rvv10_gap_without_spin_orbit_coupling_eV": 0.83, "spin_orbit_coupling_included": true, "bare_ionisation_energy_eV": 5.99, "bare_electron_affinity_eV": 4.6}, "film": {"formula": "InN", "space_group": "P6_3mc", "lattice_lengths_A": [3.54, 3.54, 5.723], "face": "(11-20)", "cells_in_the_ending": 1, "outer_planes_before_relaxing": "In₂N₂, In₂N₂ at 1.8 Å", "on_the_relaxed_bare_face": "each element's outermost atom lies at a depth of 0.0 Å for N and 0.2 Å for In", "note": "The lattice lengths are the unstrained crystal's, and the bare levels the strained film's.", "hse06_gap_eV": 0.68, "r2scan_rvv10_gap_without_spin_orbit_coupling_eV": 0.04, "spin_orbit_coupling_included": true, "bare_ionisation_energy_eV": 6.03, "bare_electron_affinity_eV": 5.34}, "fit": "2 cells of InN(11-20) on 2 of AgGaSe₂(101), with [0001] along [010], in 74.7 Å² and 184 atoms; the film is strained by +4.5% and +1.8% in the plane and −2.3% along its normal", "values": {"valence_offset_eV": -0.31, "conduction_offset_eV": -1.02, "work_of_separation_J_per_m2": 1.12, "shortest_distance_across_A": 1.88, "interface_dipole_eV": -0.27, "alignment": "staggered (type II), with the lower conduction edge in InN and the higher valence edge in AgGaSe₂"}, "standard_errors": {"valence_offset_eV": 0.2, "conduction_offset_eV": 0.2, "interface_dipole_eV": 0.2}, "definitions": {"valence_offset_eV": "The film's valence edge less the substrate's.", "conduction_offset_eV": "The film's conduction edge less the substrate's.", "work_of_separation_J_per_m2": "The energy to part the interface into two relaxed slabs, with the film still strained.", "shortest_distance_across_A": "The shortest distance between an atom of the substrate and one of the film.", "interface_dipole_eV": "How far joining raises the film's levels against the substrate's, from where a common vacuum level puts them.", "standard_errors": "Rough allowances for tied endings, a field in a slab, charge in r²SCAN's bands or a semimetal's gap on the k-mesh. They aren't statistical, and leave out the method's own error."}, "search": ["the learned potential PET-MAD, with D3's dispersion, relaxed 32 placings of 2 pairs of endings, and has a work of separation of 1.04 J/m² for this one", "AgGaSe₂ ends, before relaxing and in one cell of its face, in Se, Ga at 0.5 Å, Se at 1.2 Å, Ga at 1.8 Å", "InN ends, before relaxing and in one cell of its face, in In₂N₂, In₂N₂ at 1.8 Å"], "other_endings": ["in the same DFT with AgGaSe₂ ending in Ag, Se at 0.7 Å, Ag at 1.3 Å, Se at 2.1 Å, which ranks 0.18 J/m² behind: valence offset −0.63 eV, conduction offset −1.34 eV, dipole −0.39 eV and work of separation 0.94 J/m², with a bare ionisation energy of 5.78 eV for AgGaSe₂ and N–Ag nearest across (its joined cell's furthest atom, of Ag, moved 1.18 Å; less sure, for charge in r²SCAN's own bands)"], "bonding": "shortest distance across 1.88 Å (N–Ga, the film's atom first); contacts within 1.17 times their covalent radii and 0.7 Å of both atoms' shortest: N–Ga 2.7 per nm² at 1.88–1.92 Å, In–Se 4.0 per nm² at 2.77–2.87 Å", "structure": {"cell_A": [[5.982, 0.0, 0.0], [0.0, 12.482, 0.0], [0.0, 0.0, 60.48]], "symbols": "Ag Se Ag Se Ga Se Ga Se Ag Se Ag Se Ga Se Ga Se Ag Se Ag Se Ga Se Ga Se Ag Se Ag Se Ga Se Ga Se Ag Se Ag Se Ga Se Ga Se Ag Se Ag Se Ga Se Ga Se Ag Se Ag Se Ga Se Ga Se Ag Se Ag Se Ga Se Ga Se Ag Se Ag Se Ga Se Ga Se Ag Se Ag Se Ga Se Ga Se In In N N In In N N In In N N In In N N In In N N In In N N In In N N In In N N In In N N In In N N In In N N In In N N In In N N In In N N In In N N In In N N In In N N In In N N In In N N In In N N In In N N In In N N In In N N In In N N In In N N In In N N", "substrate_atoms": 80, "positions_from_the_learned_potential_A": [[2.8, 4.95, 7.19], [3.88, 0.16, 6.65], [5.67, 1.47, 7.98], [4.62, 3.88, 8.47], [0.08, 5.86, 8.81], [1.71, 1.49, 9.58], [3.0, 3.44, 10.22], [1.49, 5.26, 10.71], [5.98, 1.02, 11.53], [4.3, 2.93, 12.19], [5.98, 4.85, 12.84], [1.5, 0.62, 13.66], [2.99, 2.45, 14.15], [1.68, 4.37, 14.81], [5.98, 0.05, 15.47], [4.49, 1.88, 15.96], [5.98, 3.88, 16.78], [4.3, 5.8, 17.44], [2.99, 1.48, 18.09], [1.5, 3.49, 18.91], [2.99, 5.32, 19.4], [4.67, 0.99, 20.06], [5.98, 2.91, 20.72], [4.49, 4.74, 21.21], [2.99, 0.51, 22.03], [1.31, 2.43, 22.69], [2.99, 4.34, 23.34], [4.49, 0.11, 24.16], [5.98, 1.94, 24.65], [4.67, 3.86, 25.31], [5.98, 5.78, 25.97], [1.5, 1.37, 26.46], [3.42, 3.02, 27.5], [1.45, 5.04, 27.75], [5.73, 1.3, 28.43], [4.62, 3.09, 30.04], [0.05, 5.07, 29.67], [1.2, 0.28, 30.59], [0.64, 2.65, 31.44], [1.7, 4.81, 31.43], [5.79, 11.19, 7.19], [0.89, 6.4, 6.65], [2.68, 7.71, 7.98], [1.63, 10.12, 8.47], [3.07, 12.1, 8.81], [4.7, 7.73, 9.58], [0.01, 9.68, 10.22], [4.48, 11.5, 10.71], [2.99, 7.26, 11.53], [1.31, 9.18, 12.19], [2.99, 11.09, 12.84], [4.49, 6.86, 13.66], [5.98, 8.69, 14.15], [4.67, 10.61, 14.81], [2.99, 6.29, 15.47], [1.5, 8.12, 15.96], [2.99, 10.12, 16.78], [1.31, 12.04, 17.44], [5.98, 7.72, 18.09], [4.49, 9.73, 18.91], [5.98, 11.56, 19.4], [1.68, 7.23, 20.06], [2.99, 9.15, 20.72], [1.5, 10.98, 21.21], [5.98, 6.75, 22.03], [4.3, 8.67, 22.69], [5.98, 10.59, 23.34], [1.5, 6.35, 24.16], [2.99, 8.18, 24.65], [1.68, 10.1, 25.31], [2.99, 12.02, 25.97], [4.49, 7.61, 26.46], [5.85, 9.72, 27.23], [4.24, 11.66, 27.98], [2.76, 7.18, 28.44], [1.46, 9.26, 29.29], [2.86, 11.1, 29.89], [4.72, 6.92, 30.21], [0.13, 8.66, 31.18], [4.32, 10.23, 31.64], [5.83, 6.49, 53.6], [2.83, 8.11, 53.6], [3.79, 6.27, 53.83], [0.8, 8.32, 53.83], [5.97, 9.43, 52.17], [2.98, 5.17, 52.18], [3.76, 9.4, 52.14], [0.76, 5.21, 52.14], [5.96, 6.28, 50.37], [2.97, 8.32, 50.37], [3.74, 6.27, 50.41], [0.75, 8.33, 50.41], [5.97, 9.39, 48.67], [2.98, 5.21, 48.67], [3.75, 9.4, 48.67], [0.76, 5.2, 48.67], [5.97, 6.27, 46.94], [2.98, 8.33, 46.94], [3.75, 6.28, 46.94], [0.76, 8.32, 46.94], [5.97, 9.39, 45.21], [2.98, 5.21, 45.21], [3.75, 9.4, 45.21], [0.76, 5.2, 45.21], [5.97, 6.27, 43.48], [2.98, 8.33, 43.48], [3.75, 6.28, 43.48], [0.76, 8.32, 43.48], [5.97, 9.39, 41.75], [2.98, 5.21, 41.75], [3.75, 9.4, 41.75], [0.76, 5.2, 41.75], [5.97, 6.27, 40.02], [2.98, 8.33, 40.02], [3.75, 6.28, 40.02], [0.76, 8.32, 40.02], [5.97, 9.39, 38.29], [2.98, 5.21, 38.29], [3.75, 9.4, 38.29], [0.76, 5.2, 38.29], [5.95, 6.3, 36.59], [2.98, 8.34, 36.57], [3.76, 6.31, 36.63], [0.76, 8.34, 36.51], [5.97, 9.37, 34.74], [2.99, 5.28, 34.86], [3.76, 9.42, 34.84], [0.79, 5.21, 34.9], [5.96, 6.22, 33.18], [3.02, 8.27, 33.14], [3.89, 6.4, 33.34], [0.84, 8.27, 32.93], [5.83, 0.25, 53.6], [2.83, 1.87, 53.6], [3.79, 0.03, 53.83], [0.8, 2.08, 53.83], [5.97, 3.18, 52.17], [2.98, 11.42, 52.18], [3.76, 3.15, 52.14], [0.76, 11.45, 52.14], [5.96, 0.04, 50.37], [2.97, 2.08, 50.37], [3.74, 0.03, 50.41], [0.75, 2.09, 50.41], [5.97, 3.15, 48.67], [2.98, 11.45, 48.67], [3.75, 3.16, 48.67], [0.76, 11.44, 48.67], [5.97, 0.03, 46.94], [2.98, 2.09, 46.94], [3.75, 0.04, 46.94], [0.76, 2.08, 46.94], [5.97, 3.15, 45.21], [2.98, 11.45, 45.21], [3.75, 3.16, 45.21], [0.76, 11.44, 45.21], [5.97, 0.03, 43.48], [2.98, 2.09, 43.48], [3.75, 0.04, 43.48], [0.76, 2.08, 43.48], [5.97, 3.15, 41.75], [2.98, 11.45, 41.75], [3.75, 3.16, 41.75], [0.76, 11.44, 41.75], [5.97, 0.03, 40.02], [2.98, 2.09, 40.02], [3.75, 0.04, 40.02], [0.76, 2.08, 40.02], [5.97, 3.15, 38.29], [2.98, 11.45, 38.29], [3.75, 3.16, 38.29], [0.76, 11.44, 38.29], [5.96, 12.48, 36.54], [2.97, 2.07, 36.63], [3.74, 0.03, 36.57], [0.76, 2.05, 36.56], [5.95, 3.21, 34.9], [3.0, 11.45, 34.79], [3.75, 3.25, 34.91], [0.78, 11.4, 34.76], [5.89, 0.02, 33.13], [2.92, 1.99, 33.44], [3.81, 0.18, 33.23], [0.76, 2.06, 33.23]], "relaxed_positions_A": [[2.8, 4.95, 7.19], [3.88, 0.16, 6.65], [5.67, 1.47, 7.98], [4.62, 3.88, 8.47], [0.08, 5.86, 8.81], [1.71, 1.49, 9.58], [3.0, 3.44, 10.22], [1.49, 5.26, 10.71], [5.98, 1.02, 11.53], [4.3, 2.93, 12.19], [5.98, 4.85, 12.84], [1.5, 0.62, 13.66], [2.99, 2.45, 14.15], [1.68, 4.37, 14.81], [5.98, 0.05, 15.47], [4.49, 1.88, 15.96], [5.98, 3.88, 16.78], [4.3, 5.8, 17.44], [2.99, 1.48, 18.09], [1.5, 3.49, 18.91], [2.99, 5.32, 19.4], [4.67, 0.99, 20.06], [5.98, 2.91, 20.72], [4.49, 4.74, 21.21], [2.99, 0.51, 22.03], [1.31, 2.43, 22.69], [2.99, 4.34, 23.34], [4.49, 0.11, 24.16], [5.98, 1.94, 24.65], [4.67, 3.86, 25.31], [5.98, 5.78, 25.97], [1.5, 1.37, 26.46], [3.44, 3.0, 27.52], [1.44, 5.04, 27.75], [5.73, 1.3, 28.44], [4.62, 3.07, 30.06], [0.04, 5.07, 29.68], [1.2, 0.27, 30.58], [0.64, 2.65, 31.45], [1.71, 4.82, 31.43], [5.79, 11.19, 7.19], [0.89, 6.4, 6.65], [2.68, 7.71, 7.98], [1.63, 10.12, 8.47], [3.07, 12.1, 8.81], [4.7, 7.73, 9.58], [0.01, 9.68, 10.22], [4.48, 11.5, 10.71], [2.99, 7.26, 11.53], [1.31, 9.18, 12.19], [2.99, 11.09, 12.84], [4.49, 6.86, 13.66], [5.98, 8.69, 14.15], [4.67, 10.61, 14.81], [2.99, 6.29, 15.47], [1.5, 8.12, 15.96], [2.99, 10.12, 16.78], [1.31, 12.04, 17.44], [5.98, 7.72, 18.09], [4.49, 9.73, 18.91], [5.98, 11.56, 19.4], [1.68, 7.23, 20.06], [2.99, 9.15, 20.72], [1.5, 10.98, 21.21], [5.98, 6.75, 22.03], [4.3, 8.67, 22.69], [5.98, 10.59, 23.34], [1.5, 6.35, 24.16], [2.99, 8.18, 24.65], [1.68, 10.1, 25.31], [2.99, 12.02, 25.97], [4.49, 7.61, 26.46], [5.86, 9.71, 27.24], [4.25, 11.65, 27.98], [2.76, 7.16, 28.44], [1.47, 9.26, 29.29], [2.88, 11.1, 29.9], [4.72, 6.92, 30.21], [0.14, 8.66, 31.18], [4.33, 10.22, 31.65], [5.83, 6.49, 53.61], [2.84, 8.11, 53.6], [3.79, 6.27, 53.84], [0.8, 8.32, 53.83], [5.97, 9.42, 52.18], [2.98, 5.17, 52.18], [3.76, 9.39, 52.14], [0.77, 5.2, 52.14], [5.96, 6.28, 50.37], [2.97, 8.32, 50.37], [3.74, 6.27, 50.41], [0.75, 8.33, 50.41], [5.97, 9.39, 48.68], [2.98, 5.21, 48.68], [3.75, 9.4, 48.68], [0.76, 5.2, 48.68], [5.97, 6.27, 46.95], [2.98, 8.33, 46.95], [3.75, 6.28, 46.95], [0.76, 8.32, 46.95], [5.97, 9.39, 45.22], [2.98, 5.21, 45.22], [3.75, 9.4, 45.22], [0.76, 5.2, 45.22], [5.97, 6.27, 43.49], [2.98, 8.33, 43.49], [3.75, 6.28, 43.49], [0.76, 8.32, 43.49], [5.97, 9.39, 41.76], [2.98, 5.21, 41.76], [3.75, 9.4, 41.76], [0.76, 5.2, 41.76], [5.97, 6.27, 40.03], [2.98, 8.33, 40.03], [3.75, 6.28, 40.03], [0.76, 8.32, 40.03], [5.97, 9.39, 38.3], [2.98, 5.21, 38.3], [3.75, 9.4, 38.3], [0.76, 5.2, 38.3], [5.95, 6.3, 36.6], [2.99, 8.34, 36.57], [3.76, 6.31, 36.64], [0.76, 8.35, 36.51], [5.97, 9.36, 34.74], [2.99, 5.28, 34.87], [3.76, 9.42, 34.85], [0.79, 5.21, 34.91], [5.96, 6.23, 33.18], [3.02, 8.28, 33.13], [3.9, 6.4, 33.35], [0.84, 8.27, 32.93], [5.83, 0.25, 53.61], [2.84, 1.86, 53.6], [3.79, 0.03, 53.84], [0.8, 2.08, 53.83], [5.97, 3.18, 52.18], [2.98, 11.41, 52.18], [3.76, 3.15, 52.14], [0.77, 11.44, 52.14], [5.96, 0.04, 50.37], [2.97, 2.08, 50.37], [3.74, 0.03, 50.41], [0.75, 2.09, 50.41], [5.97, 3.15, 48.68], [2.98, 11.45, 48.68], [3.75, 3.16, 48.68], [0.76, 11.44, 48.68], [5.97, 0.03, 46.95], [2.98, 2.09, 46.95], [3.75, 0.04, 46.95], [0.76, 2.07, 46.95], [5.97, 3.15, 45.22], [2.98, 11.45, 45.22], [3.75, 3.16, 45.22], [0.76, 11.44, 45.22], [5.97, 0.03, 43.49], [2.98, 2.09, 43.49], [3.75, 0.04, 43.49], [0.76, 2.07, 43.49], [5.97, 3.15, 41.76], [2.98, 11.45, 41.76], [3.75, 3.16, 41.76], [0.76, 11.44, 41.76], [5.97, 0.03, 40.03], [2.98, 2.09, 40.03], [3.75, 0.04, 40.03], [0.76, 2.07, 40.03], [5.97, 3.15, 38.3], [2.98, 11.45, 38.3], [3.75, 3.16, 38.3], [0.76, 11.44, 38.3], [5.96, 12.48, 36.54], [2.98, 2.07, 36.62], [3.75, 0.03, 36.58], [0.76, 2.05, 36.57], [5.95, 3.21, 34.9], [3.0, 11.45, 34.79], [3.75, 3.25, 34.91], [0.78, 11.4, 34.77], [5.9, 0.02, 33.13], [2.92, 2.01, 33.41], [3.81, 0.19, 33.23], [0.75, 2.06, 33.24]], "largest_force_eV_per_A": 0.019}, "notes_on_the_results": {"warnings": ["r²SCAN all but closes InN's gap, so its edges are less sure.", "In r²SCAN's narrower gaps the two crystals' bands overlap, so charge that passes between them may make the offsets too small.", "The joined cell has rearranged, moving an atom of Ga in AgGaSe₂ by 2.4 Å, and another search could end elsewhere."]}, "run_times": ["structure search with the learned potential PET-MAD and D3 (184 atoms): 353 s on 16 vCPUs (Intel Xeon).", "r²SCAN+rVV10 potentials and edges of a bulk crystal in our DFT code, 2 runs (4 to 8 atoms): 4 to 7 s each on 16 vCPUs (AMD EPYC, Intel Xeon).", "HSE06 band edges of a bulk crystal in our DFT code, 2 runs (4 to 8 atoms): 6 to 15 s each on 16 vCPUs (AMD EPYC).", "r²SCAN+rVV10 relaxation of a slab in our DFT code, 5 runs (80 to 184 atoms): 72 to 1,503 s each on 16 vCPUs (AMD EPYC, Intel Xeon).", "r²SCAN+rVV10 single point of a slab in our DFT code, 5 runs (80 to 184 atoms): 76 to 1,038 s each on 16 vCPUs (Intel Xeon)."]}